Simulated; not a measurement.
{"material": "F-43m TaRuSb(100) on Pnma Ba₅P₄(010)", "family": "junctions of semiconductors and insulators", "design": {"substrate": "Ba5P4", "film": "TaRuSb", "fit": 1}, "method": "Our DFT code. r²SCAN+rVV10 with PAW at 480 eV and a dipole correction, on two stoichiometric slabs that meet at one interface, in vacuum. A metal's slab is about 12 Å thick, and another's about 18 to 22 Å, or less in the densest crystals. The learned potential PET-MAD, with D3, thins the strained film, relaxes each slab's far face, and searches the placings of a few stored endings. It moves a magnetic metal, and some other magnets, only as a whole, and those thin as a usual metal does. For up to three pairs of endings, DFT then relaxes up to 6 Å on each side of the interface, with the rest of the film rigid, and the same atoms of each slab alone. The values are those of the pair with the highest work of separation less the cost of its two cuts, which is the potential's less what the bare slabs gain in DFT. Band edges are the unstrained bulk crystals' in HSE06, plus spin–orbit shifts from r²SCAN in VASP where an element is as heavy as Cu (in a magnet, only with Se, Br, Te or I). They are lined up by the atoms' potentials in each slab's middle, and followed to the interface along any field there. Where a metal's carriers enter r²SCAN's own bands, they are read just behind the relaxed atoms. The crystals were relaxed once beforehand in VASP's r²SCAN+rVV10, and PET-MAD ranked their faces.", "check_against_measurements": {"summary": "The valence offsets were compared with published measurements on 103 pairs, whatever face was measured, and the conduction offsets on 40, many of them derived from measured gaps. They were 0.91 and 0.93 eV off (root mean square). Half of the valence offsets were within 0.38 eV, but 19 missed by over 1 eV, and the worst by 3.9 eV. Sorted afterwards, those with a face that is said to be made neutral by a partly filled plane, or with a warning of a field, did no better than predicting no change, and those with a gap of over 6 eV were about 1.2 eV off. The work and the dipole are unchecked. About a fifth of the library was added after this comparison: most of its magnets, ordered alloys and semimetals, every crystal of over 24 atoms, and those with Pr, Nd or a noble gas.", "properties": {"valence offset": {"bar": "missed, with a mean error in a change of 0.92 eV, against a bar of 0.35 and 1.76 for predicting no change", "least_change_taken_as_resolved": "0.95 eV"}, "conduction offset": {"bar": "missed, with a mean error in a change of 0.70 eV, against a bar of 0.35 and 1.42 for predicting no change", "least_change_taken_as_resolved": "0.95 eV"}}}, "known_limit": "Our DFT code often warns that a k-mesh, which is shifted off Γ, lacks the crystal's symmetry. For 107 bulk crystals with that warning, the HSE06 gaps were within 0.1 eV of VASP's. Its effect on the slabs is untested.", "no_result": "The band edges of bulk Ba₅P₄ couldn't be calculated, so no DFT was run on the interface. The electrons did not reach self-consistency.", "run_times": ["r²SCAN+rVV10 potentials and edges of a bulk crystal in our DFT code, 2 runs (3 to 36 atoms): 5 to 35 s each on 16 vCPUs (AMD EPYC, Intel Xeon).", "HSE06 band edges of a bulk crystal in our DFT code (36 atoms): 22 s on 60 vCPUs (AMD EPYC).", "HSE06 band edges of a bulk crystal in our DFT code (3 atoms): 8 s on 16 vCPUs (AMD EPYC).", "structure search with the learned potential PET-MAD and D3 (150 atoms): 303 s on 16 vCPUs (AMD EPYC)."]}